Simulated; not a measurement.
{"material": "P6₃/mmc Co(0001) on P6₃mc GaN(0001)A", "family": "metals on semiconductors and insulators", "design": {"substrate": "GaN", "film": "Co", "fit": 1}, "method": "One abrupt interface between two stoichiometric slabs in vacuum, at 0 K, with the film strained to the substrate. Indices are on the axes of each space group's standard setting. Each crystal was relaxed beforehand in r²SCAN+rVV10 in VASP. The learned potential PET-MAD ranked its faces and endings, and with D3 chose the arrangement, and but for magnetic metals and some other magnets set the film's thinning and inner displacements and each slab's far face, which DFT holds as they are. r²SCAN+rVV10 in our DFT code (PAW, 480 eV, dipole correction) relaxed up to 6 Å on each side of the interface, and the same atoms of each slab alone, for up to three pairs of endings. The values are those of the pair with the highest work of separation less the cost of its two cuts, which is the potential's less what the bare slabs gain in DFT. Band edges are those of the unstrained bulk crystals in HSE06, plus any spin–orbit shift from r²SCAN in VASP, lined up by the atoms' potentials in each slab's middle, and followed to the interface along any field there.", "check_against_measurements": {"summary": "The barriers were compared with published measurements on 249 pairs, whatever face was measured and with a pair's two barriers related by its measured gap, and were 0.45 eV off for electrons and 0.53 for holes (root mean square), with the largest misses on wide gaps. Their differences between two substrates under one metal beat predicting none, though for electrons only narrowly without the gaps of over 5 eV, but those between two metals on one substrate didn't: they were 0.44 eV off against 0.38, though 70% of those measured at 0.2 eV or more had the right sign. The works were compared with those of 62 pairs, mostly from liquid drops on ceramics or glass and then raised by 28% (the median by which the solid metals' calculated surface energies exceed their liquids' measured surface tensions), and were 0.76 J/m² too high on average, most of all on nitrides, SiC and diamond, and their differences were worse than predicting none (1.04 against 0.54 J/m²). The dipole is unchecked. Where two metals' barriers were calculated to differ by 0.65 eV or more, the measured difference was typically a third of that, so a ranking of metals is the calculation's, and may not hold in real contacts. The 25 electron barriers that were calculated at 0.6 eV or less, with 1.5 eV or more for holes, were 0.5 eV too low on average. About a fifth of the library was added after this comparison: most of its magnets, ordered alloys and semimetals, every crystal of over 24 atoms, and those with Pr, Nd or a noble gas. Eleven electron barriers with those metals, seven of them Cr's, were then 0.77 eV off, or 0.43 without Cr on BN, which was 2.2 eV too low. Three more were stopped unfinished.", "properties": {"electron barrier": {"bar": "missed, with an error in a change of substrate of 0.63 eV, against a bar of 0.40 and 1.31 for predicting no change", "least_change_taken_as_resolved": "0.65 eV"}, "hole barrier": {"bar": "missed, with an error in a change of substrate of 0.80 eV, against a bar of 0.40 and 1.71 for predicting no change", "least_change_taken_as_resolved": "0.8 eV"}}, "failed": {"a barrier's change between two metals on one substrate": "an error of 0.44 eV, against a bar of 0.40 and 0.38 for predicting no change", "work of separation": "an error in a change of 1.04 J/m², against a bar of 0.45 and 0.54 for predicting no change"}}, "known_limit": "Against measurements of liquid metals on crystals with a gap, this method's works of separation did worse than predicting no change. They are those of ideal, clean faces, and can be many times the measured ones, above all on diamond, SiC and nitrides.", "warnings": ["Nothing tests how far the two crystals would react in time, or whether this interface could be grown. Other faces, endings or oxygen contents can give very different values."], "caution": "Some of these results are doubtful; see the notes after them.", "substrate": {"formula": "GaN", "space_group": "P6_3mc", "lattice_lengths_A": [3.182, 3.182, 5.183], "face": "(0001)A", "cells_in_the_ending": 4, "outer_planes_before_relaxing": "N, Ga₄ at 2.0 Å, N₄ at 2.6 Å", "on_the_relaxed_bare_face": "each element's outermost atom lies at a depth of 0.0 Å for N and 1.1 Å for Ga", "hse06_gap_eV": 3.2, "r2scan_rvv10_gap_without_spin_orbit_coupling_eV": 2.32, "spin_orbit_coupling_included": true, "bare_ionisation_energy_eV": 7.55, "bare_electron_affinity_eV": 4.35}, "film": {"formula": "Co", "space_group": "P6_3/mmc", "lattice_lengths_A": [2.466, 2.466, 4.003], "face": "(0001)", "cells_in_the_ending": 1, "outer_planes_before_relaxing": "Co, Co at 2.0 Å", "note": "The lattice lengths are the unstrained crystal's, and the bare levels the strained film's.", "bare_work_function_eV": 5.22}, "fit": "7 cells of Co(0001) on 4 of GaN(0001)A, with [1-540] along [11-20], in 35.1 Å² and 114 atoms; the film is strained by −2.5% and −2.5% in the plane and +2.7% along its normal", "values": {"electron_barrier_eV": 1.42, "hole_barrier_eV": 1.78, "work_of_separation_J_per_m2": 3.18, "shortest_distance_across_A": 1.79, "interface_dipole_eV": -0.55}, "standard_errors": {}, "definitions": {"electron_barrier_eV": "The substrate's conduction edge less the Fermi level.", "hole_barrier_eV": "The Fermi level less the substrate's valence edge.", "work_of_separation_J_per_m2": "The energy to part the interface into two relaxed slabs, with the film still strained.", "shortest_distance_across_A": "The shortest distance between an atom of the substrate and one of the film.", "interface_dipole_eV": "How far joining raises the film's levels against the substrate's, from where a common vacuum level puts them."}, "search": ["the learned potential PET-MAD, with D3's dispersion, relaxed 32 placings of 2 pairs of endings, and has a work of separation of 3.74 J/m² for this one", "GaN(0001)A is made neutral by a partly filled outer plane, and ends, before relaxing and in 4 cells of its face, in N, Ga₄ at 2.0 Å, N₄ at 2.6 Å", "Co ends, before relaxing and in one cell of its face, in Co, Co at 2.0 Å", "the potential has no spin, and was given Ni in place of Co", "in the search, ferromagnetic Co kept its bulk's structure throughout"], "other_endings": [], "bonding": "shortest distance across 1.79 Å (Co–N, the film's atom first); contacts within 1.17 times their covalent radii and 0.7 Å of both atoms' shortest: Co–N 8.6 per nm² at 1.79 Å, Co–Ga 8.6 per nm² at 2.60 Å", "structure": {"cell_A": [[6.365, 0.0, 0.0], [-3.182, 5.512, 0.0], [0.0, 0.0, 48.0]], "symbols": "N N N Ga Ga Ga Ga N N N N Ga Ga Ga Ga N N N N Ga Ga Ga Ga N N N N Ga Ga Ga Ga N N N N Ga Ga Ga Ga N N N N Ga Ga Ga Ga N N N N Ga Ga Ga Ga N N N N Ga Ga Ga Ga N N N N Ga Ga Ga Ga N Co Co Co Co Co Co Co Co Co Co Co Co Co Co Co Co Co Co Co Co Co Co Co Co Co Co Co Co Co Co Co Co Co Co Co Co Co Co Co Co Co Co", "substrate_atoms": 72, "positions_from_the_learned_potential_A": [[3.21, 3.69, 6.95], [1.59, 0.89, 6.95], [-0.03, 3.69, 6.95], [1.59, 4.34, 7.55], [2.97, 1.96, 7.55], [-1.59, 4.59, 7.49], [0.22, 1.96, 7.55], [1.59, 4.61, 9.49], [3.2, 1.83, 9.49], [-1.59, 4.59, 9.51], [-0.01, 1.83, 9.49], [4.77, 0.92, 10.12], [3.21, 3.69, 10.12], [1.59, 0.89, 10.12], [-0.02, 3.69, 10.12], [4.77, 0.92, 12.07], [3.18, 3.67, 12.07], [1.59, 0.92, 12.07], [-0.0, 3.67, 12.07], [1.59, 4.59, 12.71], [3.18, 1.84, 12.71], [-1.59, 4.59, 12.71], [-0.0, 1.84, 12.71], [1.59, 4.59, 14.66], [3.18, 1.84, 14.66], [-1.59, 4.59, 14.66], [-0.0, 1.84, 14.66], [4.77, 0.92, 15.3], [3.18, 3.67, 15.3], [1.59, 0.92, 15.3], [-0.0, 3.67, 15.3], [4.77, 0.92, 17.25], [3.18, 3.67, 17.25], [1.59, 0.92, 17.25], [-0.0, 3.67, 17.25], [1.59, 4.59, 17.89], [3.18, 1.84, 17.89], [-1.59, 4.59, 17.89], [-0.0, 1.84, 17.89], [1.59, 4.59, 19.84], [3.18, 1.84, 19.84], [-1.59, 4.59, 19.84], [-0.0, 1.84, 19.84], [4.77, 0.92, 20.48], [3.18, 3.67, 20.48], [1.59, 0.92, 20.48], [-0.0, 3.67, 20.48], [4.77, 0.92, 22.44], [3.18, 3.67, 22.44], [1.59, 0.92, 22.44], [-0.0, 3.67, 22.44], [1.59, 4.59, 23.07], [3.18, 1.84, 23.07], [-1.59, 4.59, 23.07], [-0.0, 1.84, 23.07], [1.6, 4.58, 25.02], [3.18, 1.85, 25.02], [-1.61, 4.59, 25.02], [-0.0, 1.84, 25.06], [4.74, 0.9, 25.64], [3.18, 3.68, 25.72], [1.62, 0.9, 25.64], [-0.0, 3.71, 25.64], [4.73, 0.89, 27.58], [3.18, 3.67, 27.7], [1.64, 0.89, 27.58], [-0.01, 3.73, 27.58], [1.57, 4.59, 28.39], [3.19, 1.82, 28.39], [-1.59, 4.61, 28.39], [-0.0, 1.84, 27.89], [0.0, 1.85, 29.76], [1.82, 3.95, 41.05], [1.37, 5.26, 39.0], [1.82, 3.95, 36.94], [1.37, 5.26, 34.89], [1.82, 3.95, 32.83], [1.37, 5.26, 30.78], [3.18, 0.01, 41.05], [2.73, 1.32, 39.0], [3.18, 0.01, 36.94], [2.73, 1.32, 34.89], [3.18, 0.01, 32.83], [2.73, 1.32, 30.78], [-0.45, 3.16, 41.05], [-0.91, 4.47, 39.0], [-0.45, 3.16, 36.94], [-0.91, 4.47, 34.89], [-0.45, 3.16, 32.83], [-0.91, 4.47, 30.78], [1.37, 1.59, 41.05], [0.91, 2.9, 39.0], [1.37, 1.59, 36.94], [0.91, 2.9, 34.89], [1.37, 1.59, 32.83], [0.91, 2.9, 30.78], [-2.27, 4.74, 41.05], [0.46, 0.54, 39.0], [-2.27, 4.74, 36.94], [0.46, 0.54, 34.89], [-2.27, 4.74, 32.83], [0.46, 0.54, 30.78], [3.64, 2.37, 41.05], [3.18, 3.69, 39.0], [3.64, 2.37, 36.94], [3.18, 3.69, 34.89], [3.64, 2.37, 32.83], [3.18, 3.69, 30.78], [5.46, 0.8, 41.05], [5.0, 2.11, 39.0], [5.46, 0.8, 36.94], [5.0, 2.11, 34.89], [5.46, 0.8, 32.83], [5.0, 2.11, 30.78]], "relaxed_positions_A": [[3.21, 3.69, 6.95], [1.59, 0.89, 6.95], [-0.03, 3.69, 6.95], [1.59, 4.34, 7.55], [2.97, 1.96, 7.55], [-1.59, 4.59, 7.49], [0.22, 1.96, 7.55], [1.59, 4.61, 9.49], [3.2, 1.83, 9.49], [-1.59, 4.59, 9.51], [-0.01, 1.83, 9.49], [4.77, 0.92, 10.12], [3.21, 3.69, 10.12], [1.59, 0.89, 10.12], [-0.02, 3.69, 10.12], [4.77, 0.92, 12.07], [3.18, 3.67, 12.07], [1.59, 0.92, 12.07], [0.0, 3.67, 12.07], [1.59, 4.59, 12.71], [3.18, 1.84, 12.71], [-1.59, 4.59, 12.71], [0.0, 1.84, 12.71], [1.59, 4.59, 14.66], [3.18, 1.84, 14.66], [-1.59, 4.59, 14.66], [0.0, 1.84, 14.66], [4.77, 0.92, 15.3], [3.18, 3.67, 15.3], [1.59, 0.92, 15.3], [0.0, 3.67, 15.3], [4.77, 0.92, 17.25], [3.18, 3.67, 17.25], [1.59, 0.92, 17.25], [0.0, 3.67, 17.25], [1.59, 4.59, 17.89], [3.18, 1.84, 17.89], [-1.59, 4.59, 17.89], [0.0, 1.84, 17.89], [1.59, 4.59, 19.84], [3.18, 1.84, 19.84], [-1.59, 4.59, 19.84], [0.0, 1.84, 19.84], [4.77, 0.92, 20.48], [3.18, 3.67, 20.48], [1.59, 0.92, 20.48], [0.0, 3.67, 20.48], [4.77, 0.92, 22.44], [3.18, 3.67, 22.44], [1.59, 0.92, 22.44], [0.0, 3.67, 22.44], [1.59, 4.59, 23.07], [3.18, 1.84, 23.07], [-1.59, 4.59, 23.07], [0.0, 1.84, 23.07], [1.6, 4.58, 25.01], [3.19, 1.85, 25.01], [-1.6, 4.59, 25.01], [0.0, 1.84, 25.04], [4.75, 0.9, 25.64], [3.18, 3.68, 25.68], [1.62, 0.91, 25.64], [-0.01, 3.7, 25.64], [4.75, 0.88, 27.58], [3.18, 3.67, 27.65], [1.64, 0.91, 27.58], [-0.02, 3.72, 27.58], [1.58, 4.58, 28.35], [3.21, 1.83, 28.34], [-1.6, 4.61, 28.34], [0.0, 1.84, 27.97], [0.0, 1.85, 29.84], [1.82, 3.95, 41.04], [1.37, 5.26, 38.98], [1.82, 3.95, 36.93], [1.37, 5.26, 34.92], [1.84, 3.96, 32.87], [1.34, 5.24, 30.84], [3.18, 0.01, 41.04], [2.73, 1.32, 38.98], [3.18, 0.01, 36.93], [2.73, 1.32, 34.92], [3.18, 0.01, 32.89], [2.76, 1.31, 30.85], [-0.45, 3.16, 41.04], [-0.91, 4.47, 38.98], [-0.45, 3.16, 36.93], [-0.91, 4.47, 34.92], [-0.44, 3.17, 32.86], [-0.91, 4.51, 30.85], [1.37, 1.59, 41.04], [0.91, 2.9, 38.98], [1.37, 1.59, 36.93], [0.91, 2.9, 34.92], [1.37, 1.57, 32.86], [0.96, 2.95, 30.88], [-2.27, 4.74, 41.04], [0.46, 0.54, 38.98], [-2.27, 4.74, 36.93], [0.45, 0.53, 34.92], [-2.27, 4.72, 32.86], [0.48, 0.48, 30.88], [3.64, 2.37, 41.04], [3.18, 3.69, 38.98], [3.64, 2.37, 36.93], [3.18, 3.69, 34.93], [3.62, 2.38, 32.86], [3.18, 3.69, 30.73], [5.46, 0.8, 41.04], [5.0, 2.11, 38.98], [5.46, 0.8, 36.93], [5.0, 2.11, 34.92], [5.44, 0.8, 32.86], [4.94, 2.13, 30.88]], "largest_force_eV_per_A": 0.061}, "notes_on_the_results": {"warnings": ["The slab of GaN carries a field, by which its levels are put 0.29 eV lower at the interface than in its middle. The values are less sure for that.", "Alone, the slab of GaN has states deep in its gap, as a face that isn't fully reconstructed does. Its bare levels, the dipole and the work may therefore be far from a real surface's, and so may the line-up where the crystals hardly bond.", "Alone, the slab of GaN has rearranged, moving an atom of N by 2.0 Å. Its bare levels are that slab's, and the work is measured against it."]}, "run_times": ["structure search with the learned potential PET-MAD and D3 (114 atoms): 238 s on 16 vCPUs (AMD EPYC).", "r²SCAN+rVV10 potentials and edges of a bulk crystal in our DFT code (4 atoms): 6 s on 16 vCPUs (Intel Xeon).", "HSE06 band edges of a bulk crystal in our DFT code (4 atoms): 9 s on 16 vCPUs (Intel Xeon).", "r²SCAN+rVV10 relaxation of a slab in our DFT code, 3 runs (42 to 114 atoms): 115 to 1,189 s each on 16 vCPUs (AMD EPYC).", "r²SCAN+rVV10 single point of a slab in our DFT code (114 atoms): 784 s on 60 vCPUs (Intel Xeon).", "r²SCAN+rVV10 single point of a slab in our DFT code, 2 runs (42 to 72 atoms): 50 to 68 s each on 16 vCPUs (AMD EPYC)."]}